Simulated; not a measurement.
{"film": "amorphous In–Si–Zn oxide (In:Si:Zn = 3:1:2)", "defect": "an oxygen vacancy", "series": "Oxygen vacancies in amorphous In–Si–Zn oxide (In:Si:Zn = 3:1:2), from site to site", "method": "Plane-wave PAW DFT in our DFT code, at the one k-point (¼, ¼, ¼) and at the film's own fixed lattice. r²SCAN found the structures, with the middle of a smooth cutoff at 330 eV in the searches and then at 540 eV. HSE06, DD-PBE0 and HISS are single points at those structures, at 510 eV. DD-PBE0 has 1/ε∞ = 0.282 of exact exchange, by the film's calculated ε∞, and HISS is a double range-separated hybrid. An even number of electrons was relaxed without spin, and then tested for a lower magnetic state in r²SCAN, but in the hybrids only at saddles with a narrow gap. \"HSE06, relaxed\" is no single point, but has each structure converged again in HSE06. At each charge DFT relaxed starting structures about the site, and for a full shell that stayed there a learned potential proposed more. The lowest form at the site was taken, which needn't be the lowest in the cell. Where hops were searched, it then settled, step by step, into any lower minimum that it reaches with its electrons kept, either over less than 0.2 eV or, if that minimum is no hop away, by a way no higher than its lowest hop. Values are for the settled form unless they say otherwise. A vacancy lies at that O site of the perfect film which is left over when all O are matched to those by the least movement, so it can move while trapped electrons stay on some of the same metals. An ionised one often settles at another site, and its main level then includes that move. Annealing, which wasn't done, would let an ionised one find lower sites and the glass close up further about it, and so raise its levels. Where no other start held two electrons, some moved metals or an O by 1 to 3 Å to make room for them, and how fast such a form arises is unknown. A hop moves an O or H by over 1.5 Å to another site, or changes what an H is bonded to. It keeps any trapped electrons at every minimum and saddle on its way, and in r²SCAN has a barrier back of at least 0.15 eV. Its barrier is r²SCAN's highest saddle over the start, with no zero-point energy or correction for images. Where it has several, those within 0.1 eV of that one were tested too, and some lower ones, as where its prefactor is large. Its rate adds the waiting time over any of them that lengthens the wait by a quarter or more in some method. An untested one may still be the slowest. A rate is along that one way, and counts no time in any minimum but the start. A hop's end may fall further. A single hop may be undone, so these aren't the activation energies of diffusion. Climbing-image nudged elastic bands (NEBs) ran towards the likeliest neighbouring minima. A saddle was sought at each hump, and any that converged was relaxed down both sides, until saddles, or NEBs with no hump, joined the two ends, or a few rounds had run. The lowest hops found are given, with each sort of end in turn. Rates are from harmonic transition-state theory with quantum modes and no thermal expansion, times Skodje and Truhlar's tunnelling factor for a parabolic barrier. A prefactor is one saddle's rate divided by exp(−barrier/kT), so it includes the zero-point energy, which the barrier leaves out. Every method's rate has r²SCAN's prefactor, in which any other mode within 15 cm⁻¹ of zero counts as 15. The modes are the whole cell's, at the lower cutoff. Structures and charges are r²SCAN's. A metal counts as bonded to O and to H within 2.65 and 2.45 Å for In, 2.15 and 1.95 Å for Si and 2.5 and 2.25 Å for Zn. A bond to O is broken or made if it passes that by 0.15 Å on both sides. Coordinates are in Å from the O, the vacant site, the H or the middle of two H.", "film's_making": "The film is modelled by 6 cubic and periodic cells of 145 atoms, with no surface and no hydrogen of their own. They're fully oxidised (In at +3, Si at +4, Zn at +2), so no cation dopes them, and they have no carriers. A learned potential cooled each from a melt, at 30 K/ps from 1,900 to 700 K, at no pressure. Its cations began mixed at random, and cells so small can't show whether they would separate. r²SCAN relaxed the cells to zero pressure, though a cube keeps a shear stress, mostly of 1 to 2 GPa, and aged them: it put a vacancy (neutral, and +2) or a proton at each O, or a hydride beside each metal atom, relaxed, undid that and relaxed again, and kept forms that were over 0.04 eV lower with no O–O or metal–metal bond. A wider search can still find lower ones. A sputtered or ALD film isn't made so, and its structure may differ.", "known_errors": "A random sample of defects was repeated, across some tens of amorphous oxides of In or Sn with various other cations. At the same structures, 55 r²SCAN barriers differed in VASP by 0.04 eV (root mean square; 5% of their mean). Against the RPA at the same structures, 227 barriers differed by 14% of their mean in r²SCAN, 8% in HSE06, 7% in DD-PBE0 and 18% in HISS (root mean squares). On average r²SCAN's were 7% lower, and HISS's 7% higher. The following tests are of the same methods in amorphous In–Ga–Zn oxides, and not in this film. At 34 sites r²SCAN's search was repeated with twice the effort and another seed. Of their 50 lowest barriers, 37 stayed within 0.05 eV. The rest moved by a median of 24%, and three several-fold, mostly as the defect began in another form. At the full cutoff and with opposite finite differences, 12 hops' r²SCAN prefactors moved by 0.08 of a decade (root mean square; 20%), but the harmonic approximation itself wasn't tested. Converged again in cells eight times as large, in r²SCAN at the lower cutoff, 61 barriers moved by 0.10 eV (root mean square; 12% of their mean), and most where the defect rearranges the film widely. Nine more had saddles whose filled level lay over r²SCAN's conduction edge or within 0.3 eV of it, and at least four of those ionised. Even with their electrons kept at the defect, the nine fell by 25% on average (17% in HSE06 at those structures), and two by over 75%. ", "lab_check": "Nothing that this method gives for defects in this film has been checked against measurements. Against six measured amorphous oxides with Sn or Mg, HSE06's gaps were on average 31% too narrow, and HISS's and DD-PBE0's 12 and 15% off (root mean squares). What follows is of the same method in oxides of In, Ga and Zn alone. We found no measured barrier or rate that is known to be this defect's, so these values are unchecked. Models of films' anneals and transistors' drift that were built on like calculations have missed their tests against measurements.", "cell": {"atoms": "In30 Si10 Zn20 O85", "side_Å": 12.18, "film's_density_g/cm³": 5.81}, "site": "cell 6, site 122 (In2Zn), an O that was chosen at random, apart from its cell's others", "charges": [{"charge": "+2", "start": {"vacant_O_site_in_the_perfect_film": {"its_metals_(and_how_many_O_each_has)": "Zn at 1.94 Å (4 O), In at 2.08 Å (6 O), In at 2.10 Å (5 O)", "Bader_charge_e": -1.28, "electron's_potential_energy_over_the_mean_at_O_eV": 0.54}}, "search": "14 relaxations at neighbouring places, 20 NEBs and 19 saddles", "hops": [{"hop": "the vacancy moves", "saddles_on_the_way": 1, "film's_change": {"furthest_move": "O by 1.84 Å", "move_over_0.5_Å": "3 O and 1 Zn", "bonds_broken": "3 In–O and 1 Zn–O", "bonds_made": "2 In–O and 2 Zn–O"}, "saddle": {"its_unstable_mode_moves_most": "O", "moving_O's_metals": "Zn at 1.84 Å (4 O), In at 2.02 Å (5 O)", "atoms_within_3.5_Å_of_the_moving_O_xyz": "O 0.00 0.00 0.00; Zn 0.54 1.66 -0.55; In -0.89 -0.88 -1.58; O -1.19 -2.42 -0.24; O 0.85 -2.26 1.49; Zn -1.12 0.04 2.70; Si -0.72 -2.67 1.30; O 1.29 -1.85 -2.08; O -0.30 3.07 0.50; In 2.07 -2.39 -0.24; O 1.07 1.57 -2.57; O 2.29 2.58 0.00; O -0.46 1.79 2.93; O -1.42 -1.86 2.57", "imaginary_wavenumber_cm⁻¹": 100}, "end": {"metals_about_the_emptied_site": "InZn2"}, "end_over_the_start_eV": {"r²SCAN": -0.2, "HSE06": -0.1, "DD-PBE0": -0.11, "HISS": -0.07, "HSE06, relaxed": -0.1}, "barrier_eV": {"r²SCAN": 0.51, "HSE06": 0.56, "DD-PBE0": 0.57, "HISS": 0.62, "HSE06, relaxed": 0.56}, "barrier's_range_across_methods": {"eV": 0.11, "percent_of_their_mean": 20}, "zero-point_change_eV": -0.01, "rates": {"100 °C": {"prefactor_THz": 9.5, "log10_of_the_rate_per_second": {"r²SCAN": 6.1, "HSE06": 5.4, "DD-PBE0": 5.3, "HISS": 4.6, "HSE06, relaxed": 5.4}, "range_in_decades": 1.5}, "250 °C": {"prefactor_THz": 9.4, "log10_of_the_rate_per_second": {"r²SCAN": 8.0, "HSE06": 7.6, "DD-PBE0": 7.5, "HISS": 7.0, "HSE06, relaxed": 7.6}, "range_in_decades": 1.1}, "400 °C": {"prefactor_THz": 9.4, "log10_of_the_rate_per_second": {"r²SCAN": 9.1, "HSE06": 8.8, "DD-PBE0": 8.7, "HISS": 8.3, "HSE06, relaxed": 8.8}, "range_in_decades": 0.8}}}, {"hop": "the vacancy moves", "saddles_on_the_way": 3, "film's_change": {"furthest_move": "O by 1.73 Å", "move_over_0.5_Å": "6 O and 1 Zn", "bonds_broken": "3 In–O and 2 Zn–O", "bonds_made": "3 In–O and 3 Zn–O"}, "saddle": {"its_unstable_mode_moves_most": "O", "moving_O's_metals": "In at 2.05 Å (5 O), In at 2.12 Å (5 O), In at 2.45 Å (7 O)", "atoms_within_3.5_Å_of_the_moving_O_xyz": "O 0.00 0.00 0.00; In -0.65 0.49 1.88; In 0.71 -1.88 -0.68; In 2.21 1.02 0.32; Zn -2.30 -1.05 -1.03; O 1.59 0.44 2.21; O 2.24 -0.78 -1.48; O -0.94 -2.06 -2.03; O -2.92 0.78 -1.35; O 0.15 -3.20 0.89; O 1.24 2.98 0.82; O 2.23 1.89 -1.66; O -0.49 0.61 -3.29; In 1.51 0.52 -3.01; O -2.90 0.43 1.81; O -0.90 -1.11 3.14; O -2.44 -2.35 0.74", "imaginary_wavenumber_cm⁻¹": 91}, "end": {"metals_about_the_emptied_site": "In4"}, "end_over_the_start_eV": {"r²SCAN": 0.26, "HSE06": 0.28, "DD-PBE0": 0.29, "HISS": 0.37, "HSE06, relaxed": 0.28}, "barrier_eV": {"r²SCAN": 0.55, "HSE06": 0.52, "DD-PBE0": 0.52, "HISS": 0.53, "HSE06, relaxed": 0.51}, "barrier's_range_across_methods": {"eV": 0.04, "percent_of_their_mean": 8}, "zero-point_change_eV": -0.01, "other_saddles_that_slow_it": [{"over_r²SCAN's_highest_eV": {"r²SCAN": -0.08, "HSE06": -0.08, "DD-PBE0": -0.08, "HISS": -0.09}, "imaginary_wavenumber_cm⁻¹": 84, "zero-point_change_eV": -0.02, "prefactor_THz": {"100 °C": 15.0, "250 °C": 14.0, "400 °C": 14.0}}, {"over_r²SCAN's_highest_eV": {"r²SCAN": -0.1, "HSE06": -0.06, "DD-PBE0": -0.05, "HISS": 0.0}, "imaginary_wavenumber_cm⁻¹": 90, "zero-point_change_eV": -0.03, "prefactor_THz": {"100 °C": 19.0, "250 °C": 17.0, "400 °C": 16.0}}], "rates": {"100 °C": {"prefactor_THz": 28.0, "log10_of_the_rate_per_second": {"r²SCAN": 5.9, "HSE06": 6.2, "DD-PBE0": 6.2, "HISS": 5.9, "HSE06, relaxed": 6.3}, "range_in_decades": 0.5}, "250 °C": {"prefactor_THz": 28.0, "log10_of_the_rate_per_second": {"r²SCAN": 7.9, "HSE06": 8.1, "DD-PBE0": 8.1, "HISS": 7.9, "HSE06, relaxed": 8.2}, "range_in_decades": 0.3}, "400 °C": {"prefactor_THz": 28.0, "log10_of_the_rate_per_second": {"r²SCAN": 9.0, "HSE06": 9.2, "DD-PBE0": 9.2, "HISS": 9.0, "HSE06, relaxed": 9.3}, "range_in_decades": 0.3}}, "notes": ["Its rates count the other saddles given too, while the barrier and the prefactor beside them are those of r²SCAN's highest alone. A height over it is from single points at both saddles, as the search left them, with spin tested only at a narrow gap. Relaxed HSE06 takes HSE06's."]}, {"hop": "the vacancy moves", "saddles_on_the_way": 2, "film's_change": {"furthest_move": "O by 3.26 Å", "move_over_0.5_Å": "6 O, 2 Zn and 1 In", "bonds_broken": "6 In–O", "bonds_made": "4 In–O and 3 Zn–O"}, "saddle": {"its_unstable_mode_moves_most": "O", "moving_O's_metals": "Zn at 1.93 Å (4 O), Zn at 2.00 Å (4 O), In at 2.11 Å (6 O)", "atoms_within_3.5_Å_of_the_moving_O_xyz": "O 0.00 0.00 0.00; Zn 0.61 1.11 1.46; Zn -1.61 1.14 -0.32; In -0.22 -2.10 -0.10; O 0.56 2.70 0.27; O 1.89 -1.95 -0.77; O -1.18 1.46 -2.35; In 2.71 0.12 -1.38; O -1.10 -2.05 -2.00; In -0.40 -0.46 -3.01; O -1.68 -2.15 1.51; O 1.92 0.11 2.51; O -3.16 0.15 0.08", "imaginary_wavenumber_cm⁻¹": 24}, "end": {"metals_about_the_emptied_site": "In3Zn"}, "end_over_the_start_eV": {"r²SCAN": 0.49, "HSE06": 0.63, "DD-PBE0": 0.67, "HISS": 0.85, "HSE06, relaxed": 0.63}, "barrier_eV": {"r²SCAN": 1.05, "HSE06": 1.21, "DD-PBE0": 1.27, "HISS": 1.46, "HSE06, relaxed": 1.21}, "barrier's_range_across_methods": {"eV": 0.41, "percent_of_their_mean": 33}, "zero-point_change_eV": -0.11, "other_saddles_that_slow_it": [{"over_r²SCAN's_highest_eV": {"r²SCAN": -0.08, "HSE06": -0.13, "DD-PBE0": -0.14, "HISS": -0.19}, "imaginary_wavenumber_cm⁻¹": 69, "zero-point_change_eV": -0.08, "prefactor_THz": {"100 °C": 7600.0, "250 °C": 6000.0, "400 °C": 5400.0}}], "rates": {"100 °C": {"prefactor_THz": 13000.0, "log10_of_the_rate_per_second": {"r²SCAN": 1.9, "HSE06": -0.3, "DD-PBE0": -1.0, "HISS": -3.6, "HSE06, relaxed": -0.3}, "range_in_decades": 5.5}, "250 °C": {"prefactor_THz": 9100.0, "log10_of_the_rate_per_second": {"r²SCAN": 5.7, "HSE06": 4.2, "DD-PBE0": 3.7, "HISS": 1.9, "HSE06, relaxed": 4.2}, "range_in_decades": 3.9}, "400 °C": {"prefactor_THz": 7800.0, "log10_of_the_rate_per_second": {"r²SCAN": 7.9, "HSE06": 6.7, "DD-PBE0": 6.3, "HISS": 4.9, "HSE06, relaxed": 6.7}, "range_in_decades": 3.0}}, "notes": ["Its prefactor is unusually large, as the modes are much softer at the saddle. The harmonic rate may be too high.", "Its rates count the other saddle given too, while the barrier and the prefactor beside them are those of r²SCAN's highest alone. A height over it is from single points at both saddles, as the search left them, with spin tested only at a narrow gap. Relaxed HSE06 takes HSE06's."]}]}, {"charge": "0", "start": {"vacant_O_site_in_the_perfect_film": {"its_metals_(and_how_many_O_each_has)": "Zn at 1.94 Å (4 O), In at 2.08 Å (6 O), In at 2.10 Å (5 O)", "Bader_charge_e": -1.28, "electron's_potential_energy_over_the_mean_at_O_eV": 0.54}, "trapped_electrons": {"of_the_highest_filled_level": "In with 3 O has 27% (and gains 0.85 e), Zn with 3 O has 14% (and gains 0.27 e)", "closest_of_those_metals": "In–Zn at 2.57 Å, against 3.52 in the perfect film"}}, "search": "15 relaxations at neighbouring places, 17 NEBs and 22 saddles", "ionising": "It can give electrons to the conduction band. In r²SCAN the lowest such way found has its top 0.79 eV over the start. That is only an upper bound, and has no rate, since the band lies well over its true edge at this k-point.", "hops": [{"hop": "the vacancy moves", "saddles_on_the_way": 2, "film's_change": {"furthest_move": "O by 2.47 Å", "move_over_0.5_Å": "5 O, 2 Zn and 1 In", "bonds_broken": "4 In–O and 2 Zn–O", "bonds_made": "5 In–O and 4 Zn–O"}, "saddle": {"its_unstable_mode_moves_most": "O", "moving_O's_metals": "Zn at 1.94 Å (4 O), In at 2.30 Å (5 O), In at 2.41 Å (5 O), In at 2.42 Å (5 O)", "atoms_within_3.5_Å_of_the_moving_O_xyz": "O 0.00 0.00 0.00; Zn -0.43 1.84 -0.46; In 0.89 -2.10 -0.33; In 1.09 -0.49 2.10; In -1.80 -0.56 -1.52; Zn 2.30 1.28 0.29; O 0.28 -1.70 -2.22; O -0.10 -2.27 1.66; O -2.08 -2.00 -0.08; O 0.05 1.82 -2.45; O 1.29 2.86 0.08; In 1.22 0.02 -2.95; Si -1.71 -2.41 1.46; O 2.61 1.16 -1.65; O 2.95 -1.60 -0.86", "imaginary_wavenumber_cm⁻¹": 253}, "end": {"trapped_electrons": {"of_the_highest_filled_level": "In with 3 O has 24% (and gains 0.72 e), Zn with 4 O has 15% (and gains 0.27 e)", "closest_of_those_metals": "In–Zn at 2.65 Å, against 3.16 in the perfect film"}, "metals_about_the_emptied_site": "InZn2"}, "end_over_the_start_eV": {"r²SCAN": -0.4, "HSE06": -0.24, "DD-PBE0": -0.21, "HISS": -0.07, "HSE06, relaxed": -0.25}, "barrier_eV": {"r²SCAN": 0.55, "HSE06": 0.83, "DD-PBE0": 0.95, "HISS": 1.3, "HSE06, relaxed": 0.84}, "barrier's_range_across_methods": {"eV": 0.75, "percent_of_their_mean": 84}, "zero-point_change_eV": -0.07, "other_saddles_that_slow_it": [{"over_r²SCAN's_highest_eV": {"r²SCAN": -0.02, "HSE06": -0.24, "DD-PBE0": -0.34, "HISS": -0.59}, "imaginary_wavenumber_cm⁻¹": 91, "zero-point_change_eV": 0.0, "prefactor_THz": {"100 °C": 1.1, "250 °C": 1.2, "400 °C": 1.2}}], "rates": {"100 °C": {"prefactor_THz": 15.0, "log10_of_the_rate_per_second": {"HSE06": 2.0, "DD-PBE0": 0.4, "HISS": -4.4, "HSE06, relaxed": 1.8}, "range_in_decades": 6.4}, "250 °C": {"prefactor_THz": 11.0, "log10_of_the_rate_per_second": {"HSE06": 5.0, "DD-PBE0": 3.9, "HISS": 0.5, "HSE06, relaxed": 4.9}, "range_in_decades": 4.5}, "400 °C": {"prefactor_THz": 9.5, "log10_of_the_rate_per_second": {"HSE06": 6.7, "DD-PBE0": 5.9, "HISS": 3.2, "HSE06, relaxed": 6.6}, "range_in_decades": 3.5}}, "notes": ["At the saddle, in r²SCAN, the highest filled level lies over the conduction edge or within 0.3 eV of it, so in a larger cell the band may take its electrons.", "Its rates count the other saddle given too, while the barrier and the prefactor beside them are those of r²SCAN's highest alone. A height over it is from single points at both saddles, as the search left them, with spin tested only at a narrow gap. Relaxed HSE06 takes HSE06's."]}], "notes": ["The search went on past any minimum in which its electrons stayed on the same two metals, or in the same lone pair of a Sn, Sb or Ge, and counted that as its own site."]}], "note_on_the_runs": "A run of rough relaxations has up to four, with the time of all and the steps of the longest.", "run_times": ["rough r²SCAN relaxations of a search, in our DFT code, 8 runs (144 atoms): 303 to 1,280 s each on 4 vCPUs (AMD EPYC, Intel Xeon).", "rough r²SCAN bands, with their saddles and descents, in our DFT code, 37 runs (144 atoms): 126 to 7,505 s each on 4 vCPUs (AMD EPYC, Intel Xeon).", "r²SCAN saddle search and single point, in our DFT code, 5 runs (144 atoms): 158 to 656 s each on 8 vCPUs (AMD EPYC, Intel Xeon).", "single points in HSE06, DD-PBE0, HISS, with the search for lower states, in our DFT code, 3 runs (144 atoms): 38 to 57 s each on one H100.", "HSE06 saddle search and single point, in our DFT code, 2 runs (144 atoms): 26 to 38 s each on one H100.", "r²SCAN relaxation and single point, in our DFT code, 4 runs (144 atoms): 134 to 322 s each on 8 vCPUs (AMD EPYC, Intel Xeon).", "single points in HSE06, DD-PBE0, HISS, with the search for lower states, in our DFT code, 4 runs (144 atoms): 427 to 547 s each on 16 vCPUs (AMD EPYC).", "HSE06 relaxation and single point, in our DFT code, 3 runs (144 atoms): 21 to 23 s each on one H100.", "the whole cell's rough r²SCAN force constants, by finite differences, in our DFT code, 9 runs (144 atoms): 114 to 154 s each on one H100.", "HSE06 saddle search and single point, in our DFT code, 2 runs (144 atoms): 702 to 823 s each on 16 vCPUs (AMD EPYC, Intel Xeon).", "HSE06 relaxation and single point, in our DFT code (144 atoms): 282 s on 16 vCPUs (AMD EPYC).", "single points in HSE06, DD-PBE0, HISS, with the search for lower states, in our DFT code (144 atoms): 1,059 s on 32 vCPUs (AMD EPYC).", "the whole cell's rough r²SCAN force constants, by finite differences, in our DFT code (144 atoms): 3,342 s on 16 vCPUs (Intel Xeon).", "single points in r²SCAN, HSE06, DD-PBE0, HISS, with the search for lower states, in our DFT code, 8 runs (144 atoms): 36 to 90 s each on one H100."]}